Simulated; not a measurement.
{"material": "F-43m YNiBi(100) on Fm-3m PbS(100)", "family": "junctions of semiconductors and insulators", "design": {"substrate": "PbS", "film": "YNiBi", "fit": 1}, "method": "One abrupt interface between two stoichiometric slabs in vacuum, at 0 K, with the film strained to the substrate. Indices are on the axes of each space group's standard setting. Each crystal was relaxed beforehand in r²SCAN+rVV10 in VASP. The learned potential PET-MAD ranked its faces and endings, and with D3 chose the arrangement, and but for magnetic metals and some other magnets set the film's thinning and inner displacements and each slab's far face, which DFT holds as they are. r²SCAN+rVV10 in our DFT code (PAW, 480 eV, dipole correction) relaxed up to 6 Å on each side of the interface, and the same atoms of each slab alone, for up to three pairs of endings. The values are those of the pair with the highest work of separation less the cost of its two cuts, which is the potential's less what the bare slabs gain in DFT. Band edges are those of the unstrained bulk crystals in HSE06, plus any spin–orbit shift, lined up by the atoms' potentials in each slab's middle, and followed to the interface along any field there. The spin–orbit shifts of PbS and YNiBi are HSE06's own, on that build. They're how far the whole zone's edges move, against the mean potential, when the coupling is turned on.", "check_against_measurements": {"summary": "The valence offsets were compared with published measurements on 103 pairs, whatever face was measured, and the conduction offsets on 40, many of them derived from measured gaps. They were 0.91 and 0.93 eV off (root mean square). Half of the valence offsets were within 0.38 eV, but 19 missed by over 1 eV, and the worst by 3.9 eV. Sorted afterwards, those with a face that is said to be made neutral by a partly filled plane, or with a warning of a field, did no better than predicting no change, and those with a gap of over 6 eV were about 1.2 eV off. The work and the dipole are unchecked. About a fifth of the library was added after this comparison: most of its magnets, ordered alloys and semimetals, every crystal of over 24 atoms, and those with Pr, Nd or a noble gas.", "properties": {"valence offset": {"bar": "missed, with a mean error in a change of 0.92 eV, against a bar of 0.35 and 1.76 for predicting no change", "least_change_taken_as_resolved": "0.95 eV"}, "conduction offset": {"bar": "missed, with a mean error in a change of 0.70 eV, against a bar of 0.35 and 1.42 for predicting no change", "least_change_taken_as_resolved": "0.95 eV"}}}, "known_limit": "Our DFT code often warns that a k-mesh, which is shifted off Γ, lacks the crystal's symmetry. For 107 bulk crystals with that warning, the HSE06 gaps were within 0.1 eV of VASP's. Its effect on the slabs is untested.", "warnings": ["Nothing tests how far the two crystals would react in time, or whether this interface could be grown. Other faces, endings or oxygen contents can give very different values."], "caution": "Some of these results are doubtful; see the notes after them.", "substrate": {"formula": "PbS", "space_group": "Fm-3m", "lattice_lengths_A": [5.944, 5.944, 5.944], "face": "(100)", "cells_in_the_ending": 1, "outer_planes_before_relaxing": "PbS, PbS at 3.0 Å", "on_the_relaxed_bare_face": "each element's outermost atom lies at a depth of 0.0 Å for Pb and 0.0 Å for S", "hse06_gap_eV": 0.3, "r2scan_rvv10_gap_without_spin_orbit_coupling_eV": 0.59, "spin_orbit_coupling_included": true, "bare_ionisation_energy_eV": 4.41, "bare_electron_affinity_eV": 4.1}, "film": {"formula": "YNiBi", "space_group": "F-43m", "lattice_lengths_A": [6.427, 6.427, 6.427], "face": "(100)", "cells_in_the_ending": 2, "outer_planes_before_relaxing": "Ni, Y₂Bi₂ at 1.6 Å", "on_the_relaxed_bare_face": "each element's outermost atom lies at a depth of 0.0 Å for Ni, 0.9 Å for Bi and 1.0 Å for Y", "note": "The lattice lengths are the unstrained crystal's, and the bare levels the strained film's.", "hse06_gap_eV": 0.16, "r2scan_rvv10_gap_without_spin_orbit_coupling_eV": 0.3, "spin_orbit_coupling_included": true, "bare_ionisation_energy_eV": 3.72, "bare_electron_affinity_eV": 3.56}, "fit": "4 cells of YNiBi(100) on 5 of PbS(100), with [01-1] along [01-3], in 88.3 Å² and 164 atoms; the film is strained by +3.4% and +3.4% in the plane and −1.3% along its normal", "values": {"valence_offset_eV": null, "conduction_offset_eV": null, "work_of_separation_J_per_m2": 1.12, "shortest_distance_across_A": 2.28, "interface_dipole_eV": null, "alignment": null}, "standard_errors": {"valence_offset_eV": null, "conduction_offset_eV": null, "interface_dipole_eV": null}, "definitions": {"valence_offset_eV": "The film's valence edge less the substrate's.", "conduction_offset_eV": "The film's conduction edge less the substrate's.", "work_of_separation_J_per_m2": "The energy to part the interface into two relaxed slabs, with the film still strained.", "shortest_distance_across_A": "The shortest distance between an atom of the substrate and one of the film.", "interface_dipole_eV": "How far joining raises the film's levels against the substrate's, from where a common vacuum level puts them.", "standard_errors": "Rough allowances for tied endings, a field in a slab, charge in r²SCAN's bands or a semimetal's gap on the k-mesh. They aren't statistical, and leave out the method's own error."}, "search": ["the learned potential PET-MAD, with D3's dispersion, relaxed 32 placings, and has a work of separation of 1.08 J/m² for this one", "PbS ends, before relaxing and in one cell of its face, in PbS, PbS at 3.0 Å", "YNiBi(100) is made neutral by a partly filled outer plane, and ends, before relaxing and in 2 cells of its face, in Ni, Y₂Bi₂ at 1.6 Å"], "other_endings": [], "bonding": "shortest distance across 2.28 Å (Ni–S, the film's atom first); contacts within 1.17 times their covalent radii and 0.7 Å of both atoms' shortest: Ni–S 4.5 per nm² at 2.28–2.33 Å, Ni–Pb 2.3 per nm² at 2.66–2.77 Å, Y–S 4.5 per nm² at 2.70–2.83 Å, Bi–Pb 2.3 per nm² at 3.28–3.44 Å", "structure": {"cell_A": [[4.203, 8.407, 0.0], [-8.407, 4.203, 0.0], [0.0, 0.0, 57.6]], "symbols": "Pb S Pb S Pb S Pb S Pb S Pb S Pb S Pb S Pb S Pb S Pb S Pb S Pb S Pb S Pb S Pb S Pb S Pb S Pb S Pb S Pb S Pb S Pb S Pb S Pb S Pb S Pb S Pb S Pb S Pb S Pb S Pb S Pb S Pb S Pb S Pb S Pb S Pb S Pb S Pb S Ni Y Bi Y Bi Ni Ni Y Bi Y Bi Ni Ni Y Bi Y Bi Ni Ni Y Bi Y Bi Ni Ni Y Bi Y Bi Ni Ni Y Bi Y Bi Ni Ni Y Bi Y Bi Ni Ni Y Bi Y Bi Ni Ni Y Bi Y Bi Ni Ni Y Bi Y Bi Ni Ni Y Bi Y Bi Ni Ni Y Bi Y Bi Ni Ni Y Bi Y Bi Ni Ni Y Bi Y Bi Ni", "substrate_atoms": 80, "positions_from_the_learned_potential_A": [[-2.1, 6.31, 6.76], [-4.2, 4.21, 6.81], [-4.2, 4.2, 9.59], [-2.1, 6.3, 9.54], [-2.1, 6.3, 12.7], [-4.2, 4.2, 12.7], [-4.2, 4.2, 15.67], [-2.1, 6.3, 15.67], [-2.1, 6.3, 18.64], [-4.2, 4.2, 18.64], [-4.2, 4.2, 21.61], [-2.1, 6.3, 21.61], [-2.13, 6.17, 24.44], [-4.19, 4.24, 24.5], [-4.29, 3.68, 27.61], [-1.87, 5.15, 28.12], [-2.1, 10.51, 6.76], [-4.2, 8.41, 6.81], [-4.2, 8.4, 9.59], [-2.1, 10.51, 9.54], [-2.1, 10.51, 12.7], [-4.2, 8.41, 12.7], [-4.2, 8.41, 15.67], [-2.1, 10.51, 15.67], [-2.1, 10.51, 18.64], [-4.2, 8.41, 18.64], [-4.2, 8.41, 21.61], [-2.1, 10.51, 21.61], [-2.18, 10.54, 24.5], [-4.17, 8.41, 24.56], [-3.78, 8.49, 27.57], [-2.72, 11.12, 27.9], [-6.3, 6.31, 6.76], [-8.4, 4.21, 6.81], [-4.2, 12.61, 9.59], [-6.3, 6.3, 9.54], [-6.3, 6.3, 12.7], [0.0, 0.0, 12.7], [0.0, 0.0, 15.67], [-6.3, 6.3, 15.67], [-6.3, 6.3, 18.64], [0.0, 0.0, 18.64], [0.0, 0.0, 21.61], [-6.3, 6.3, 21.61], [-6.31, 6.37, 24.5], [-0.0, 0.02, 24.49], [-0.03, 0.69, 27.49], [-5.56, 6.36, 28.1], [2.11, 6.31, 6.76], [0.01, 4.21, 6.81], [0.0, 4.2, 9.59], [2.11, 6.3, 9.54], [2.1, 6.3, 12.7], [0.0, 4.2, 12.7], [0.0, 4.2, 15.67], [2.1, 6.3, 15.67], [2.1, 6.3, 18.64], [0.0, 4.2, 18.64], [0.0, 4.2, 21.61], [2.1, 6.3, 21.61], [2.14, 6.32, 24.55], [0.0, 4.19, 24.53], [0.73, 4.18, 27.97], [2.19, 6.52, 27.43], [-2.1, 2.1, 6.76], [0.01, 8.41, 6.81], [0.0, 8.4, 9.59], [-2.1, 2.1, 9.54], [-2.1, 2.1, 12.7], [0.0, 8.41, 12.7], [0.0, 8.41, 15.67], [-2.1, 2.1, 15.67], [-2.1, 2.1, 18.64], [0.0, 8.41, 18.64], [0.0, 8.41, 21.61], [-2.1, 2.1, 21.61], [-2.09, 2.13, 24.46], [0.02, 8.47, 24.49], [-0.46, 7.7, 27.15], [1.06, 9.56, 28.27], [-6.82, 4.81, 50.84], [-5.75, 6.93, 49.73], [-0.55, 1.67, 49.9], [-3.68, 11.09, 49.74], [1.62, 5.84, 49.9], [-1.57, 10.06, 48.23], [2.64, 7.96, 48.23], [-4.72, 3.75, 46.66], [-3.67, 11.11, 46.62], [-0.51, 1.65, 46.66], [0.54, 9.01, 46.62], [-6.82, 4.8, 45.05], [-4.72, 9.0, 45.05], [-5.77, 6.9, 43.47], [-0.52, 1.64, 43.47], [-3.67, 11.1, 43.47], [1.58, 5.85, 43.47], [-1.57, 10.05, 41.88], [2.64, 7.95, 41.88], [-4.72, 3.75, 40.3], [-3.67, 11.1, 40.3], [-0.52, 1.64, 40.3], [0.53, 9.0, 40.3], [-6.82, 4.8, 38.71], [-4.72, 9.0, 38.71], [-5.77, 6.9, 37.12], [-0.52, 1.64, 37.12], [-3.67, 11.1, 37.12], [1.58, 5.85, 37.12], [-1.57, 10.05, 35.54], [2.64, 7.95, 35.54], [-4.73, 3.76, 33.99], [-3.67, 11.1, 33.9], [-0.52, 1.63, 33.96], [0.53, 9.0, 33.97], [-6.85, 4.77, 32.33], [-4.72, 9.04, 32.31], [0.39, 9.11, 30.8], [-0.55, 1.54, 30.78], [-3.57, 11.08, 30.52], [1.6, 5.94, 30.8], [2.47, 7.94, 29.18], [-0.52, 6.91, 50.84], [0.55, 9.04, 49.73], [-2.65, 7.98, 49.9], [-1.58, 4.78, 49.74], [-4.68, 3.74, 49.9], [0.54, 3.75, 48.23], [-3.67, 5.86, 48.23], [1.59, 5.85, 46.66], [-1.56, 4.8, 46.62], [-2.62, 7.95, 46.66], [-5.77, 6.91, 46.62], [-0.52, 6.9, 45.05], [-2.62, 2.7, 45.05], [0.53, 9.0, 43.47], [-2.62, 7.95, 43.47], [-1.57, 4.8, 43.47], [-4.72, 3.75, 43.47], [0.53, 3.75, 41.88], [-3.67, 5.85, 41.88], [1.58, 5.85, 40.3], [-1.57, 4.8, 40.3], [-2.62, 7.95, 40.3], [-5.77, 6.9, 40.3], [-0.52, 6.9, 38.71], [-2.62, 2.7, 38.71], [0.53, 9.0, 37.12], [-2.62, 7.95, 37.12], [-1.57, 4.8, 37.12], [-4.72, 3.75, 37.12], [0.53, 3.75, 35.54], [-3.67, 5.85, 35.54], [1.58, 5.85, 33.97], [-1.56, 4.79, 33.96], [-2.64, 7.96, 33.95], [-5.79, 6.91, 33.94], [-0.52, 6.88, 32.37], [-2.61, 2.68, 32.39], [-5.84, 6.9, 30.75], [-2.68, 7.93, 30.77], [-1.53, 4.78, 30.76], [-4.67, 3.83, 30.89], [-3.7, 5.84, 29.3]], "relaxed_positions_A": [[-2.1, 6.31, 6.76], [-4.2, 4.21, 6.81], [-4.2, 4.2, 9.59], [-2.1, 6.3, 9.54], [-2.1, 6.3, 12.7], [-4.2, 4.2, 12.7], [-4.2, 4.2, 15.67], [-2.1, 6.3, 15.67], [-2.1, 6.3, 18.64], [-4.2, 4.2, 18.64], [-4.2, 4.2, 21.61], [-2.1, 6.3, 21.61], [-2.11, 6.17, 24.48], [-4.2, 4.22, 24.46], [-4.25, 3.71, 27.59], [-1.89, 5.28, 28.03], [-2.1, 10.51, 6.76], [-4.2, 8.41, 6.81], [-4.2, 8.4, 9.59], [-2.1, 10.51, 9.54], [-2.1, 10.51, 12.7], [-4.2, 8.41, 12.7], [-4.2, 8.41, 15.67], [-2.1, 10.51, 15.67], [-2.1, 10.51, 18.64], [-4.2, 8.41, 18.64], [-4.2, 8.41, 21.61], [-2.1, 10.51, 21.61], [-2.17, 10.54, 24.56], [-4.17, 8.39, 24.54], [-3.87, 8.46, 27.53], [-2.71, 11.05, 27.81], [-6.3, 6.31, 6.76], [-8.4, 4.21, 6.81], [-4.2, 12.61, 9.59], [-6.3, 6.3, 9.54], [-6.3, 6.3, 12.7], [0.0, 0.0, 12.7], [0.0, 0.0, 15.67], [-6.3, 6.3, 15.67], [-6.3, 6.3, 18.64], [0.0, 0.0, 18.64], [0.0, 0.0, 21.61], [-6.3, 6.3, 21.61], [-6.31, 6.33, 24.55], [0.02, -0.0, 24.44], [-0.02, 0.66, 27.53], [-5.61, 6.34, 28.04], [2.11, 6.31, 6.76], [0.01, 4.21, 6.81], [0.0, 4.2, 9.59], [2.11, 6.3, 9.54], [2.1, 6.3, 12.7], [0.0, 4.2, 12.7], [0.0, 4.2, 15.67], [2.1, 6.3, 15.67], [2.1, 6.3, 18.64], [0.0, 4.2, 18.64], [0.0, 4.2, 21.61], [2.1, 6.3, 21.61], [2.14, 6.31, 24.56], [0.01, 4.18, 24.52], [0.65, 4.16, 27.94], [2.16, 6.53, 27.42], [-2.1, 2.1, 6.76], [0.01, 8.41, 6.81], [0.0, 8.4, 9.59], [-2.1, 2.1, 9.54], [-2.1, 2.1, 12.7], [0.0, 8.41, 12.7], [0.0, 8.41, 15.67], [-2.1, 2.1, 15.67], [-2.1, 2.1, 18.64], [0.0, 8.41, 18.64], [0.0, 8.41, 21.61], [-2.1, 2.1, 21.61], [-2.08, 2.1, 24.51], [0.02, 8.42, 24.49], [-0.39, 7.79, 27.25], [1.19, 9.66, 28.24], [-6.84, 4.79, 50.79], [-5.77, 6.92, 49.68], [-0.56, 1.66, 49.85], [-3.69, 11.07, 49.69], [1.61, 5.83, 49.85], [-1.58, 10.05, 48.18], [2.62, 7.94, 48.18], [-4.73, 3.74, 46.61], [-3.68, 11.09, 46.57], [-0.53, 1.63, 46.61], [0.52, 9.0, 46.57], [-6.84, 4.78, 45.01], [-4.74, 8.99, 45.01], [-5.79, 6.89, 43.42], [-0.53, 1.63, 43.42], [-3.68, 11.09, 43.42], [1.57, 5.84, 43.42], [-1.58, 10.04, 41.83], [2.62, 7.94, 41.83], [-4.74, 3.73, 40.25], [-3.68, 11.09, 40.25], [-0.53, 1.63, 40.25], [0.52, 8.99, 40.25], [-6.84, 4.78, 38.66], [-4.74, 8.99, 38.66], [-5.79, 6.89, 37.08], [-0.53, 1.63, 37.08], [-3.68, 11.09, 37.08], [1.57, 5.84, 37.08], [-1.58, 10.04, 35.49], [2.62, 7.94, 35.49], [-4.74, 3.75, 33.94], [-3.68, 11.09, 33.84], [-0.53, 1.62, 33.92], [0.52, 8.99, 33.92], [-6.86, 4.79, 32.29], [-4.75, 9.02, 32.28], [0.38, 9.13, 30.76], [-0.54, 1.57, 30.74], [-3.56, 11.08, 30.51], [1.59, 5.94, 30.76], [2.45, 7.95, 29.2], [-0.53, 6.9, 50.79], [0.54, 9.02, 49.68], [-2.66, 7.97, 49.85], [-1.59, 4.77, 49.69], [-4.7, 3.73, 49.85], [0.52, 3.74, 48.18], [-3.68, 5.84, 48.18], [1.57, 5.84, 46.61], [-1.58, 4.79, 46.57], [-2.63, 7.94, 46.61], [-5.78, 6.89, 46.57], [-0.53, 6.89, 45.01], [-2.63, 2.68, 45.01], [0.52, 8.99, 43.42], [-2.63, 7.94, 43.42], [-1.58, 4.78, 43.42], [-4.74, 3.73, 43.42], [0.52, 3.73, 41.83], [-3.68, 5.84, 41.83], [1.57, 5.84, 40.25], [-1.58, 4.78, 40.25], [-2.63, 7.94, 40.25], [-5.79, 6.89, 40.25], [-0.53, 6.89, 38.66], [-2.63, 2.68, 38.66], [0.52, 8.99, 37.08], [-2.63, 7.94, 37.08], [-1.58, 4.78, 37.08], [-4.74, 3.73, 37.08], [0.52, 3.73, 35.49], [-3.68, 5.84, 35.49], [1.57, 5.83, 33.92], [-1.57, 4.78, 33.91], [-2.65, 7.94, 33.9], [-5.8, 6.9, 33.9], [-0.53, 6.89, 32.33], [-2.62, 2.7, 32.35], [-5.85, 6.9, 30.71], [-2.68, 7.93, 30.71], [-1.57, 4.79, 30.71], [-4.7, 3.82, 30.83], [-3.73, 5.86, 29.25]], "largest_force_eV_per_A": 0.035}, "notes_on_the_results": {"warnings": ["Spin–orbit coupling may close or invert PbS's gap, so its edges may be out by a few tenths of an eV.", "In the slab of YNiBi, the elements' potentials have shifted from the bulk's by amounts that differ by 0.38 eV, and their mean places its edges.", "YNiBi's bare levels, and so the dipole, are those of its partly filled plane, and may be far from a real surface's. So may the line-up, where the crystals hardly bond.", "Spin–orbit coupling may close or invert YNiBi's gap, so its edges may be out by a few tenths of an eV.", "The joined cell has rearranged, moving an atom of S in PbS by 1.4 Å, and another search could end elsewhere.", "The comparison with measurements had no search of the whole zone, and took every spin–orbit shift from r²SCAN, so it doesn't test how the edges of PbS and YNiBi are found here."], "why_null": "Values of valence_offset_eV, conduction_offset_eV, interface_dipole_eV and alignment that aren't known to be sound are left out."}, "run_times": ["structure search with the learned potential PET-MAD and D3 (164 atoms): 247 s on 16 vCPUs (AMD EPYC).", "r²SCAN+rVV10 potentials and edges of a bulk crystal in our DFT code, 2 runs (2 to 3 atoms): 5 to 10 s each on 16 vCPUs (AMD EPYC).", "HSE06 band edges of a bulk crystal in our DFT code, 2 runs (2 to 3 atoms): 8 to 12 s each on 16 vCPUs (AMD EPYC).", "r²SCAN+rVV10 relaxation of a slab in our DFT code, 3 runs (80 to 164 atoms): 26 to 1,062 s each on 16 vCPUs (AMD EPYC, Intel Xeon).", "r²SCAN+rVV10 single point of a slab in our DFT code, 3 runs (80 to 164 atoms): 14 to 236 s each on 16 vCPUs (AMD EPYC, Intel Xeon).", "HSE06 band edges of PbS, at listed points and over the zone, in our DFT code (2 atoms): 9 s on 16 vCPUs (AMD EPYC).", "HSE06 band edges of PbS over the zone, without and with spin–orbit coupling, each started from r²SCAN, in our DFT code (2 atoms): 54 s on 16 vCPUs (Intel Xeon).", "HSE06 band edges of YNiBi, at listed points and over the zone, in our DFT code (3 atoms): 8 s on 16 vCPUs (Intel Xeon).", "HSE06 band edges of YNiBi over the zone, without and with spin–orbit coupling, each started from r²SCAN, in our DFT code (3 atoms): 41 s on 16 vCPUs (Intel Xeon)."]}